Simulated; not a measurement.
{"formula": "KRaBP2O8", "space_group": "Cc", "property": "Bader charges", "method": {"name": "r²SCAN, with Bader's analysis of the density", "program": "our DFT code", "known_error": "In our tests on over 100 crystals, our DFT code's and VASP's mean charges of an element differed by 0.01 e in the median, and by about 0.3 e at most, in perchlorates, where our DFT code's match a calculation with all the electrons."}, "notes": ["A Bader charge is not an oxidation state: in a salt it's usually smaller, and in an alloy it also counts how the atoms share the space.", "Our own script averages the atoms' charges, and gives any maximum of the density on a bond between two like atoms of a non-metal or metalloid to those atoms.", "The values leave out spin–orbit coupling.", "The remaining notes are on the crystal's structure and ground state.", "Nearly all the compounds of Ra from which the hull is built are copies of like elements' compounds, so a missing competing phase is likelier than usual.", "The gap in r²SCAN is typically 20 to 30% too narrow, by our tests."], "structure": {"cell": {"a": 10.291, "b": 10.283, "c": 8.811, "beta": 124.74}, "sites": [["K", "4a", 0, 0.072, 0], ["Ra", "4a", 0.116, 0.3131, 0.5022], ["B", "4a", 0.4279, 0.1299, 0.2509], ["P", "4a", 0.2485, 0.3225, 0.9981], ["P", "4a", 0.3558, 0.0714, 0.5025], ["O", "4a", 0.0681, 0.2879, 0.8554], ["O", "4a", 0.1805, 0.0579, 0.411], ["O", "4a", 0.2727, 0.4558, 0.0808], ["O", "4a", 0.2914, 0.2146, 0.1465], ["O", "4a", 0.3338, 0.3017, 0.9053], ["O", "4a", 0.4018, 0.0443, 0.3628], ["O", "4a", 0.4207, 0.2, 0.6024], ["O", "4a", 0.4546, 0.0446, 0.138]], "relaxed_in": "r²SCAN", "starting_structure": "a guess, made by putting other elements into another crystal's structure, with its cell estimated from like compounds, by learned potentials and a fit to DFT's volumes"}, "values": {"mean_charges_e": {"K": 0.9, "Ra": 1.74, "B": 2.46, "P": 3.87, "O": -1.6}, "mean_basin_volumes_Å3": {"K": 20.5, "Ra": 29.2, "B": 1.1, "P": 2.9, "O": 16.6}}, "ground_state": {"method": "r²SCAN", "program": "our DFT code", "energy_above_hull_meV_per_atom": 0, "magnetic_order": "none"}, "run_times": {"this_property": ["Our DFT code, r²SCAN single point with Bader charges (26 atoms, 5×5×5 k-mesh): 55 s on 16 vCPUs (Intel Xeon)."]}}